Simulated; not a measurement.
{"material": "Fm-3m YB₁₂(110) on P2/c InNbO₄(110)", "family": "metals on semiconductors and insulators", "design": {"substrate": "InNbO4", "film": "YB12", "fit": 1}, "method": "One abrupt interface between two stoichiometric slabs in vacuum, at 0 K, with the film strained to the substrate. Indices are on the axes of each space group's standard setting. Each crystal was relaxed beforehand in r²SCAN+rVV10 in VASP. The learned potential PET-MAD ranked its faces and endings, and with D3 chose the arrangement, and but for magnetic metals and some other magnets set the film's thinning and inner displacements and each slab's far face, which DFT holds as they are. r²SCAN+rVV10 in our DFT code (PAW, 480 eV, dipole correction) relaxed up to 6 Å on each side of the interface, and the same atoms of each slab alone, for up to three pairs of endings. The values are those of the pair with the highest work of separation less the cost of its two cuts, which is the potential's less what the bare slabs gain in DFT. Band edges are those of the unstrained bulk crystals in HSE06, plus any spin–orbit shift from r²SCAN in VASP, lined up by the atoms' potentials in each slab's middle, and followed to the interface along any field there.", "check_against_measurements": {"summary": "The barriers were compared with published measurements on 249 pairs, whatever face was measured and with a pair's two barriers related by its measured gap, and were 0.45 eV off for electrons and 0.53 for holes (root mean square), with the largest misses on wide gaps. Their differences between two substrates under one metal beat predicting none, though for electrons only narrowly without the gaps of over 5 eV, but those between two metals on one substrate didn't: they were 0.44 eV off against 0.38, though 70% of those measured at 0.2 eV or more had the right sign. The works were compared with those of 62 pairs, mostly from liquid drops on ceramics or glass and then raised by 28% (the median by which the solid metals' calculated surface energies exceed their liquids' measured surface tensions), and were 0.76 J/m² too high on average, most of all on nitrides, SiC and diamond, and their differences were worse than predicting none (1.04 against 0.54 J/m²). The dipole is unchecked. Where two metals' barriers were calculated to differ by 0.65 eV or more, the measured difference was typically a third of that, so a ranking of metals is the calculation's, and may not hold in real contacts. The 25 electron barriers that were calculated at 0.6 eV or less, with 1.5 eV or more for holes, were 0.5 eV too low on average. About a fifth of the library was added after this comparison: most of its magnets, ordered alloys and semimetals, every crystal of over 24 atoms, and those with Pr, Nd or a noble gas. Eleven electron barriers with those metals, seven of them Cr's, were then 0.77 eV off, or 0.43 without Cr on BN, which was 2.2 eV too low. Three more were stopped unfinished.", "properties": {"electron barrier": {"bar": "missed, with an error in a change of substrate of 0.63 eV, against a bar of 0.40 and 1.31 for predicting no change", "least_change_taken_as_resolved": "0.65 eV"}, "hole barrier": {"bar": "missed, with an error in a change of substrate of 0.80 eV, against a bar of 0.40 and 1.71 for predicting no change", "least_change_taken_as_resolved": "0.8 eV"}}, "failed": {"a barrier's change between two metals on one substrate": "an error of 0.44 eV, against a bar of 0.40 and 0.38 for predicting no change", "work of separation": "an error in a change of 1.04 J/m², against a bar of 0.45 and 0.54 for predicting no change"}}, "known_limit": "Against measurements of liquid metals on crystals with a gap, this method's works of separation did worse than predicting no change. They are those of ideal, clean faces, and can be many times the measured ones, above all on diamond, SiC and nitrides.", "warnings": ["Nothing tests how far the two crystals would react in time, or whether this interface could be grown. Other faces, endings or oxygen contents can give very different values."], "caution": "Some of these results are doubtful; see the notes after them.", "substrate": {"formula": "InNbO4", "space_group": "P2/c", "lattice_lengths_A": [4.849, 5.783, 5.146], "face": "(110)", "cells_in_the_ending": 1, "outer_planes_before_relaxing": "InNbO₂, O₂ at 0.8 Å, O₂ at 2.0 Å, InNbO₂ at 2.7 Å", "on_the_relaxed_bare_face": "each element's outermost atom lies at a depth of 0.0 Å for O, 0.6 Å for In and 0.7 Å for Nb", "hse06_gap_eV": 4.87, "r2scan_rvv10_gap_without_spin_orbit_coupling_eV": 3.82, "spin_orbit_coupling_included": true, "bare_ionisation_energy_eV": 8.07, "bare_electron_affinity_eV": 3.2}, "film": {"formula": "YB12", "space_group": "Fm-3m", "lattice_lengths_A": [7.488, 7.488, 7.488], "face": "(110)", "cells_in_the_ending": 1, "outer_planes_before_relaxing": "YB₂, B₅ at 0.9 Å, B₅ at 1.8 Å, YB₂ at 2.6 Å", "on_the_relaxed_bare_face": "each element's outermost atom lies at a depth of 0.0 Å for Y and 0.0 Å for B", "note": "The lattice lengths are the unstrained crystal's, and the bare levels the strained film's.", "bare_work_function_eV": 3.52}, "fit": "1 cell of YB₁₂(110) on 1 of InNbO₄(110), with [1-10] along [001], in 38.8 Å² and 112 atoms; the film is strained by +0.9% and −2.9% in the plane and −0.1% along its normal", "values": {"electron_barrier_eV": 1.32, "hole_barrier_eV": 3.55, "work_of_separation_J_per_m2": 2.43, "shortest_distance_across_A": 1.46, "interface_dipole_eV": -0.99}, "standard_errors": {}, "definitions": {"electron_barrier_eV": "The substrate's conduction edge less the Fermi level.", "hole_barrier_eV": "The Fermi level less the substrate's valence edge.", "work_of_separation_J_per_m2": "The energy to part the interface into two relaxed slabs, with the film still strained.", "shortest_distance_across_A": "The shortest distance between an atom of the substrate and one of the film.", "interface_dipole_eV": "How far joining raises the film's levels against the substrate's, from where a common vacuum level puts them."}, "search": ["the learned potential PET-MAD, with D3's dispersion, relaxed 32 placings of 3 pairs of endings, and has a work of separation of 2.66 J/m² for this one", "InNbO₄ ends, before relaxing and in one cell of its face, in InNbO₂, O₂ at 0.8 Å, O₂ at 2.0 Å, InNbO₂ at 2.7 Å", "YB₁₂ ends, before relaxing and in one cell of its face, in YB₂, B₅ at 0.9 Å, B₅ at 1.8 Å, YB₂ at 2.6 Å"], "other_endings": ["in the same DFT with YB₁₂ ending in B₅, B₅ at 0.9 Å, YB₂ at 1.8 Å, B₅ at 2.7 Å, which ranks 0.09 J/m² behind: electron barrier 1.57 eV, hole barrier 3.30 eV, dipole +0.62 eV and work of separation 2.44 J/m², with a bare work function of 5.39 eV for YB₁₂ and B–O nearest across (its joined cell's furthest atom, of O, moved 1.02 Å)", "in the same DFT with YB₁₂ ending in B₂, B₃ at 0.9 Å, YB₂ at 1.8 Å, B₅ at 2.6 Å (the cut goes through a plane of B₅, and leaves it partly filled, with B₂), which ranks 0.50 J/m² behind: electron barrier 0.90 eV, hole barrier 3.96 eV, dipole +0.44 eV and work of separation 1.83 J/m², with a bare work function of 4.54 eV for YB₁₂ and B–O nearest across (its joined cell's furthest atom, of O, moved 0.69 Å; less sure, for a rearranged bare slab)"], "bonding": "shortest distance across 1.46 Å (B–O, the film's atom first); contacts within 1.17 times their covalent radii and 0.7 Å of both atoms' shortest: B–O 5.1 per nm² at 1.46–1.51 Å, Y–O 5.1 per nm² at 2.31–2.38 Å, B–Nb 7.7 per nm² at 2.39–2.81 Å, B–In 2.6 per nm² at 2.56 Å", "structure": {"cell_A": [[5.146, 0.0, 0.0], [-0.087, 7.547, 0.0], [0.0, 0.0, 43.2]], "symbols": "O O Nb In O O O O In Nb O O O O Nb In O O O O In Nb O O O O Nb In O O O O In Nb O O O O Nb In O O O O In Nb O O O O Nb In O O O O In Nb O O B B B B B B B B B B Y B B B B B B B B B B B B Y B B B B B B B B B B B B Y B B B B B B B B B B B B Y B B", "substrate_atoms": 60, "positions_from_the_learned_potential_A": [[1.76, 4.56, 7.27], [1.28, 1.05, 7.22], [1.27, 2.82, 7.93], [1.54, 6.58, 7.85], [4.7, 3.19, 8.33], [3.4, 7.21, 8.47], [2.15, 2.55, 9.56], [0.53, 6.24, 9.65], [3.98, 3.42, 10.27], [4.0, 7.19, 10.19], [4.82, 1.37, 10.45], [3.05, 5.29, 10.47], [2.44, 0.0, 11.26], [0.63, 3.93, 11.33], [1.42, 5.63, 11.54], [1.43, 1.82, 11.55], [4.95, 6.62, 12.06], [3.19, 2.85, 12.22], [2.17, 5.52, 13.26], [0.46, 1.75, 13.42], [3.95, 6.56, 13.92], [3.99, 2.77, 13.93], [4.75, 4.48, 14.14], [3.04, 0.85, 14.17], [2.37, 3.1, 15.02], [0.57, 7.02, 15.05], [1.42, 1.18, 15.26], [1.37, 4.94, 15.27], [4.94, 2.2, 15.77], [3.15, 5.98, 15.93], [2.17, 1.09, 16.98], [0.38, 4.87, 17.13], [3.95, 2.12, 17.63], [3.9, 5.88, 17.65], [4.75, 0.05, 17.85], [2.95, 3.97, 17.89], [2.28, 6.21, 18.73], [0.57, 2.59, 18.77], [1.33, 4.3, 18.97], [1.37, 0.51, 18.99], [4.86, 5.31, 19.49], [3.15, 1.55, 19.64], [2.11, 4.2, 20.71], [0.36, 0.45, 20.83], [3.86, 5.2, 21.35], [3.89, 1.45, 21.35], [4.68, 3.14, 21.65], [2.91, 7.06, 21.63], [2.23, 1.77, 22.36], [0.49, 5.74, 22.38], [1.25, 7.43, 22.62], [1.31, 3.66, 22.7], [4.85, 0.87, 23.23], [3.09, 4.51, 23.45], [1.9, 7.19, 24.38], [0.42, 4.3, 24.58], [3.89, 0.49, 25.04], [3.81, 3.92, 25.15], [3.46, 5.83, 25.91], [2.7, 2.31, 24.9], [3.15, 5.97, 35.79], [0.48, 3.75, 35.79], [1.99, 1.33, 35.97], [0.51, 0.65, 35.78], [1.97, 3.07, 35.98], [4.53, 4.93, 35.34], [2.69, 7.45, 35.22], [4.5, 7.0, 35.34], [2.71, 4.49, 35.22], [0.82, 2.2, 35.05], [3.61, 2.21, 34.2], [0.24, 5.98, 34.25], [1.94, 5.97, 34.43], [0.94, 2.2, 33.31], [2.71, 7.31, 33.4], [4.48, 4.72, 33.41], [2.74, 4.64, 33.41], [4.45, 7.23, 33.42], [1.92, 0.93, 32.52], [0.14, 3.53, 32.5], [1.89, 3.47, 32.52], [0.17, 0.88, 32.5], [3.52, 5.98, 32.55], [0.99, 5.98, 31.64], [2.76, 2.21, 31.64], [4.45, 2.2, 31.64], [3.55, 5.98, 30.8], [0.11, 3.48, 30.73], [1.89, 0.95, 30.74], [0.14, 0.91, 30.74], [1.86, 3.46, 30.75], [4.44, 4.69, 29.88], [2.67, 7.27, 29.93], [4.42, 7.27, 29.86], [2.69, 4.69, 29.96], [0.94, 2.19, 29.83], [3.54, 2.21, 29.04], [0.22, 5.98, 29.09], [1.9, 5.98, 29.01], [0.84, 2.2, 28.03], [2.76, 7.32, 28.19], [4.54, 4.82, 28.11], [2.78, 4.64, 28.25], [4.54, 7.12, 28.07], [1.99, 0.93, 27.25], [0.26, 3.64, 27.2], [1.96, 3.53, 27.28], [0.3, 0.73, 27.07], [3.46, 5.95, 27.37], [1.11, 5.93, 26.17], [2.83, 2.26, 26.41], [4.63, 2.24, 26.7]], "relaxed_positions_A": [[1.76, 4.56, 7.27], [1.28, 1.05, 7.22], [1.27, 2.82, 7.93], [1.54, 6.58, 7.85], [4.7, 3.19, 8.33], [3.4, 7.21, 8.47], [2.15, 2.55, 9.56], [0.53, 6.24, 9.65], [3.98, 3.42, 10.27], [4.0, 7.19, 10.19], [4.82, 1.37, 10.45], [3.05, 5.29, 10.47], [2.44, 0.0, 11.26], [0.63, 3.93, 11.33], [1.42, 5.63, 11.54], [1.43, 1.82, 11.55], [4.95, 6.62, 12.06], [3.19, 2.85, 12.22], [2.17, 5.52, 13.26], [0.46, 1.75, 13.42], [3.95, 6.56, 13.92], [3.99, 2.77, 13.93], [4.75, 4.48, 14.14], [3.04, 0.85, 14.17], [2.37, 3.1, 15.02], [0.57, 7.02, 15.05], [1.42, 1.18, 15.26], [1.37, 4.94, 15.27], [4.94, 2.2, 15.77], [3.15, 5.98, 15.93], [2.17, 1.09, 16.98], [0.38, 4.87, 17.13], [3.95, 2.12, 17.63], [3.9, 5.88, 17.65], [4.75, 0.05, 17.85], [2.95, 3.97, 17.89], [2.28, 6.21, 18.73], [0.57, 2.59, 18.77], [1.33, 4.3, 18.97], [1.37, 0.51, 18.99], [4.86, 5.31, 19.49], [3.15, 1.55, 19.64], [2.1, 4.18, 20.69], [0.35, 0.44, 20.81], [3.86, 5.18, 21.38], [3.89, 1.45, 21.36], [4.69, 3.12, 21.67], [2.89, 7.06, 21.6], [2.21, 1.76, 22.34], [0.52, 5.72, 22.33], [1.24, 7.41, 22.6], [1.32, 3.66, 22.77], [4.81, 0.81, 23.22], [3.11, 4.57, 23.45], [1.82, 7.18, 24.38], [0.42, 4.37, 24.6], [3.81, 0.51, 25.03], [3.8, 3.97, 25.18], [3.52, 5.91, 25.94], [2.66, 2.38, 24.83], [3.19, 6.04, 35.84], [0.52, 3.82, 35.83], [2.02, 1.4, 36.02], [0.54, 0.71, 35.83], [2.0, 3.14, 36.03], [4.56, 5.0, 35.38], [2.73, 7.52, 35.26], [4.54, 7.07, 35.39], [2.74, 4.56, 35.27], [0.86, 2.27, 35.09], [3.64, 2.28, 34.25], [0.28, 6.04, 34.3], [1.98, 6.04, 34.47], [0.97, 2.27, 33.35], [2.74, 7.38, 33.44], [4.51, 4.79, 33.46], [2.77, 4.71, 33.45], [4.48, 7.3, 33.47], [1.95, 1.0, 32.57], [0.18, 3.6, 32.54], [1.93, 3.54, 32.57], [0.2, 0.95, 32.55], [3.55, 6.04, 32.59], [1.02, 6.04, 31.69], [2.8, 2.28, 31.69], [4.48, 2.27, 31.69], [3.56, 6.05, 30.82], [0.15, 3.56, 30.77], [1.93, 1.03, 30.76], [0.18, 0.97, 30.77], [1.9, 3.51, 30.77], [4.49, 4.78, 29.93], [2.71, 7.35, 29.93], [4.47, 7.31, 29.9], [2.73, 4.75, 29.96], [0.96, 2.26, 29.86], [3.6, 2.27, 29.05], [0.24, 6.05, 29.06], [1.92, 6.05, 29.01], [0.92, 2.27, 28.05], [2.74, 7.39, 28.17], [4.54, 4.83, 28.15], [2.76, 4.7, 28.23], [4.53, 7.24, 28.1], [2.01, 1.0, 27.23], [0.25, 3.67, 27.23], [1.96, 3.59, 27.27], [0.28, 0.84, 27.11], [3.5, 6.02, 27.4], [1.11, 5.98, 26.21], [2.76, 2.32, 26.34], [4.63, 2.3, 26.67]], "largest_force_eV_per_A": 0.068}, "notes_on_the_results": {"warnings": ["The joined cell has rearranged, moving an atom of O in InNbO₄ by 1.3 Å, and another search could end elsewhere."]}, "run_times": ["structure search with the learned potential PET-MAD and D3 (112 atoms): 462 s on 16 vCPUs (AMD EPYC).", "r²SCAN+rVV10 potentials and edges of a bulk crystal in our DFT code (12 atoms): 7 s on 16 vCPUs (AMD EPYC).", "HSE06 band edges of a bulk crystal in our DFT code (12 atoms): 10 s on 16 vCPUs (AMD EPYC).", "r²SCAN+rVV10 relaxation of a slab in our DFT code, 9 runs (52 to 112 atoms): 46 to 355 s each on 16 vCPUs (AMD EPYC, Intel Xeon).", "r²SCAN+rVV10 single point of a slab in our DFT code, 7 runs (52 to 112 atoms): 14 to 113 s each on 16 vCPUs (AMD EPYC)."]}